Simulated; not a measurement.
{"formula": "Na4RuN3", "space_group": "Cc", "property": "Bader charges", "method": {"name": "r²SCAN, with Bader's analysis of the density", "program": "our DFT code", "known_error": "In our tests on over 100 crystals, our DFT code's and VASP's mean charges of an element differed by 0.01 e in the median, and by about 0.3 e at most, in perchlorates, where our DFT code's match a calculation with all the electrons."}, "notes": ["Sites are numbered by element in the order of the structure's list, and are given only where an element's atoms differ by 0.05 e or more.", "A Bader charge is not an oxidation state: in a salt it's usually smaller, and in an alloy it also counts how the atoms share the space.", "Our own script averages the atoms' charges, and gives any maximum of the density on a bond between two like atoms of a non-metal or metalloid to those atoms.", "The remaining notes are on the crystal's structure and ground state.", "r²SCAN can choose the wrong magnetic order, or give one to a crystal that really has none."], "caution": "The crystal's structure or ground state is in some doubt; see the notes after the results.", "values": {"mean_charges_e": {"Na": 0.84, "Ru": 0.84, "N": -1.4}, "charges_of_unlike_sites_e": {"N1": -1.43, "N2": -1.38, "N3": -1.38}, "mean_basin_volumes_Å3": {"Na": 9.6, "Ru": 23.9, "N": 21.8}}, "structure": {"cell": {"a": 10.839, "b": 5.959, "c": 8.662, "beta": 114.22}, "sites": [["Na", "4a", 0, 0.1526, 0], ["Na", "4a", 0.0783, 0.3087, 0.678], ["Na", "4a", 0.1921, 0.1678, 0.4074], ["Na", "4a", 0.279, 0.3274, 0.0711], ["Ru", "4a", 0.4074, 0.1541, 0.79], ["N", "4a", 0.0623, 0.4982, 0.9166], ["N", "4a", 0.2496, 0.0159, 0.6961], ["N", "4a", 0.4471, 0.4279, 0.7417]], "relaxed_in": "r²SCAN", "starting_structure": "a guess, made by putting other elements into another crystal's structure, and relaxing or resizing it with learned potentials"}, "ground_state": {"method": "r²SCAN", "program": "our DFT code", "energy_above_hull_meV_per_atom": 0, "magnetic_order": "antiferromagnetic"}, "notes_on_the_results": {"notes": ["The remaining notes are on the crystal's structure and ground state.", "Without a U, the gap in r²SCAN of a compound with moments on an open d shell can be several times too narrow.", "The ground state leaves out spin–orbit coupling, which is strong on Ru, and can change or remove the moments, and with them the order and any gap."]}, "run_times": {"this_property": ["Our DFT code, r²SCAN single point with Bader charges (16 atoms, 189 k-points, spin-polarised): 75 s on 16 vCPUs (AMD EPYC)."]}}